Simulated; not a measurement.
{"subject": "a clean grain boundary", "material": "TiN (rock salt)", "boundary": "Σ99 (771)[1-10] symmetric tilt boundary", "method": "Plane-wave PAW DFT in our DFT code, at 0 K, without vibrations or spin–orbit coupling. The cell is a periodic bicrystal of 248 atoms, with two equivalent boundaries about 14 Å apart. r²SCAN relaxed its atoms (to 0.01 eV/Å, from a shaken start in place of the program's test for saddles) and its third vector, with the other two held at r²SCAN's bulk lattice. The boundary's energy is the bicrystal's excess over the perfect crystal, on the same k-points in the plane. The work of separation is the energy to part one boundary into two faces in the same repeat, so it has no plastic work and no larger reconstruction. The faces are as the cut leaves them, and may keep part of the boundary. r²SCAN relaxed the faces on a coarser mesh, and their energy is on the bicrystal's. The values in PBEsol and RPBE are single points on r²SCAN's structures, scaled evenly to each method's own bulk volume. The bicrystal's mesh has 38 k-points, a Gaussian smearing of 0.15 eV is extrapolated to none, and the smooth cutoff's middle is 510 eV in r²SCAN, 480 eV in PBEsol and 480 eV in RPBE. The search for lower electronic states was on for these energies.", "search": "Potentials only proposed the structures. 4,561 trials, many with annealing, varied the grains' slide and the boundary's number of atoms, in repeats of up to 2 coincidence cells, at the crystal's own composition. Most ran on the learned potential NEP89, and the learned potential PET-MAD ranked the best. The first two searches, which were independent, ended on the same energy. r²SCAN relaxed 6 candidates, and this is the lowest that ended soundly, or the simplest within 0.003 J/m² plus 0.7% of it. The cut is the weakest that the potential found among 141 flat and wavy ones.", "lab_check": "Our energies of conducting compounds' boundaries have no lab check, as we found no usable measurement.", "our_tests": "These are of samples from all our crystals. Of 62 boundaries searched again, about three times as long and from other seeds, 4 fell by 3 to 5% in energy and no other by over 1%. In 30, grains 1.7 times as thick changed the energy by 1.3% on average (at most 6.5%), and the excess volume by 0.03 Å (10% of its mean). Relaxing 13 again, with no symmetry and the program's own tolerances and test for saddles, left 12 within 0.5%, while one grain of the other transformed. On six, VASP's r²SCAN was within 3% of our DFT code's in the work of separation, and in the energy within 4%, or 0.003 J/m² for a twin of 0.02.", "doubts": ["Its work of separation is an upper bound, as a larger repeat or a further search may find a weaker cut.", "Some of these results are doubtful; see the notes after them."], "geometry": {"relation": "The upper grain is the lower one turned by 180° about the boundary's normal.", "disorientation_deg": 11.5, "lower_grain's_directions": {"x": "[1-10]", "y": "[1 1 -14]"}, "r²SCAN_lattice_constants_A": [4.232, 4.232, 4.232], "in_series": ["symmetric tilt about [1-10], at 168.5° (the tilt angle, which is 0° on (001))"]}, "boundary_energy_J_m2": {"r²SCAN": 1.861, "PBEsol": 1.902, "RPBE": 1.583}, "work_of_separation_J_m2": {"r²SCAN": 2.99, "PBEsol": 3.1, "RPBE": 2.06}, "agreement": "The methods agree on the sign of the boundary's energy, and span 17% of r²SCAN's value. The methods agree on the sign of the work of separation, and span 35% of r²SCAN's value.", "r²SCAN_plain_faces": {"about": "r²SCAN relaxed the perfect crystal's slab, 14 Å thick or more and in its smallest repeat, at the flat cut on this plane that the potential found weakest. Where the grains' planes differ, it's the mean of their two slabs. They weren't rebuilt, and here lie well above the faces that the boundary's own cut leaves. The work to those faces is the work of that cleaving less the boundary's energy.", "work_of_cleaving_the_perfect_crystal_J_m2": 6.01, "work_of_separation_to_those_faces_J_m2": 4.15}, "r²SCAN_form": {"about": "A bond joins unlike atoms within 2.64 Å, so any between like atoms go uncounted. An atom is disturbed if its nearest shells, of twelve or more atoms, lie, as a root mean square, over a tenth of the shortest bond from their places in either grain. A hole's radius is the distance from its middle to the nearest nucleus. Counts are for one boundary.", "excess_volume_A3_per_A2": 0.35, "repeat_in_coincidence_cells": 2, "repeat's_area_A2": 89.1, "the_boundary's_plane_is": "a glide plane", "disturbed_atoms_per_nm2": 42.6, "net_bonds_missing_per_nm2": 11.2, "bonds_cut_in_separation_per_nm2": 22.4, "shortest_distances_A": {"bicrystal": {"N–N": 2.76, "N–Ti": 1.97, "Ti–Ti": 2.69}, "bulk": {"N–N": 2.99, "N–Ti": 2.12, "Ti–Ti": 2.99}}, "roomiest_hole's_radius_A": {"bicrystal": 2.09, "bulk": 1.83}}, "r²SCAN_sites": {"about": "The 12 most disturbed of the boundary's unlike sites, and then the bulk's.", "columns": ["element", "height_over_the_boundary_A", "in_each_repeat", "bonds", "shortest_bond_A", "mean_bond_A", "voronoi_volume_A3", "bader_charge_e"], "rows": [["N", 0.95, 2, 4, 1.97, 2.02, 13.0, -1.6], ["Ti", 0.6, 2, 4, 1.97, 2.06, 12.2, 1.8], ["N", 0.0, 2, 5, 2.02, 2.03, 9.9, -1.67], ["Ti", 1.35, 2, 5, 2.01, 2.03, 10.2, 1.7], ["Ti", 2.39, 2, 5, 2.05, 2.09, 11.3, 1.62], ["Ti", 2.39, 2, 5, 2.05, 2.09, 11.3, 1.62], ["Ti", 1.32, 2, 6, 1.99, 2.07, 8.7, 1.88], ["N", 1.86, 2, 5, 1.98, 2.1, 10.9, -1.79], ["N", 1.86, 2, 5, 1.97, 2.11, 10.9, -1.78], ["N", 3.83, 2, 6, 2.09, 2.11, 9.4, -1.85], ["N", 2.75, 2, 6, 2.05, 2.1, 9.2, -1.82], ["N", 2.75, 2, 6, 2.05, 2.09, 9.2, -1.82], ["Ti", "bulk", null, 6, 2.12, 2.12, 9.5, 1.83], ["N", "bulk", null, 6, 2.12, 2.12, 9.5, -1.83]]}, "r²SCAN_other_forms": [{"repeat_in_coincidence_cells": 2, "boundary_energy_J_m2": 1.867, "excess_volume_A3_per_A2": 0.23}, {"repeat_in_coincidence_cells": 2, "boundary_energy_J_m2": 1.886, "excess_volume_A3_per_A2": 0.41}], "r²SCAN_structure": {"about": "The relaxed bicrystal, in Cartesian Å. One boundary lies at z = 13.53, and the other at about 0.", "cell": [[5.985, 0.0, 0.0], [-1.496, 14.888, 0.0], [0.0, 0.0, 27.07]], "atoms": ["N 1.50 7.93 0.00", "N 1.50 12.08 0.00", "N 4.49 7.93 0.00", "Ti 4.49 10.02 0.00", "Ti 4.49 5.83 0.01", "N 4.49 3.63 0.02", "Ti 4.48 1.37 0.60", "N 2.99 14.32 0.95", "Ti 2.99 12.37 1.32", "Ti 0.00 12.12 1.35", "N 2.99 10.11 1.45", "N 0.00 10.11 1.46", "Ti 2.99 7.96 1.49", "Ti 0.00 8.02 1.50", "N 0.00 5.87 1.52", "N 2.99 5.85 1.52", "Ti 2.98 3.73 1.55", "Ti 0.01 3.71 1.56", "N 0.00 1.62 1.86", "N 3.00 1.62 1.86", "Ti 4.45 14.51 2.39", "Ti 1.53 14.50 2.39", "N 4.49 12.36 2.75", "N 1.50 12.36 2.75", "Ti 1.51 10.21 2.91", "Ti 4.47 10.21 2.91", "N 1.50 8.11 2.98", "N 4.49 8.11 2.98", "Ti 1.49 5.99 3.04", "Ti 4.49 5.97 3.05", "N 4.49 3.90 3.16", "N 1.50 3.89 3.16", "Ti 1.50 1.81 3.36", "Ti 4.49 1.86 3.51", "N 2.99 14.61 3.82", "N 0.00 14.61 3.83", "Ti 2.99 12.49 4.15", "Ti 0.00 12.51 4.15", "N 0.00 10.38 4.36", "N 2.99 10.38 4.37", "Ti 2.99 8.24 4.46", "Ti 0.00 8.24 4.47", "N 2.99 6.15 4.56", "N 0.00 6.14 4.56", "Ti 0.00 4.06 4.71", "Ti 3.00 4.05 4.71", "N 0.01 1.97 4.95", "N 2.98 1.97 4.95", "Ti 1.49 14.75 5.29", "Ti 4.50 14.75 5.30", "N 1.49 12.64 5.62", "N 4.49 12.64 5.63", "Ti 4.49 10.52 5.83", "Ti 1.50 10.52 5.83", "N 1.50 8.42 5.97", "N 4.49 8.42 5.97", "Ti 1.50 6.31 6.06", "Ti 4.49 6.31 6.07", "N 4.49 4.20 6.20", "N 1.50 4.21 6.21", "Ti 1.50 2.12 6.42", "Ti 4.49 2.10 6.46", "N 1.50 0.00 6.77", "N 4.49 0.00 6.77", "Ti 2.99 12.78 7.08", "Ti 0.00 12.77 7.12", "N 0.00 10.68 7.33", "N 2.99 10.69 7.33", "Ti 2.99 8.57 7.46", "Ti 0.00 8.58 7.47", "N 2.99 6.47 7.57", "N 0.00 6.47 7.57", "Ti 0.00 4.37 7.70", "Ti 2.99 4.37 7.70", "N 2.99 2.25 7.91", "N 0.01 2.24 7.91", "Ti 2.98 0.14 8.24", "Ti 0.01 0.13 8.24", "N 4.50 12.92 8.59", "N 1.49 12.92 8.59", "Ti 4.48 10.83 8.82", "Ti 1.50 10.83 8.82", "N 4.49 8.74 8.98", "N 1.50 8.74 8.98", "Ti 1.50 6.64 9.06", "Ti 4.49 6.64 9.07", "N 4.49 4.51 9.16", "N 1.50 4.51 9.17", "Ti 1.50 2.38 9.38", "Ti 4.49 2.39 9.39", "N 1.50 0.27 9.71", "N 4.49 0.27 9.71", "Ti 2.99 13.03 10.02", "Ti 0.00 13.08 10.18", "N 0.00 10.99 10.38", "N 2.99 10.99 10.38", "Ti 2.99 8.91 10.49", "Ti 0.00 8.90 10.50", "N 2.99 6.78 10.55", "N 0.00 6.78 10.55", "Ti 3.01 4.67 10.63", "Ti -0.02 4.68 10.63", "N 2.99 2.53 10.79", "N 0.00 2.53 10.79", "Ti -0.03 0.39 11.14", "Ti 3.03 0.38 11.15", "N 4.49 13.26 11.67", "N 1.50 13.27 11.68", "Ti 1.49 11.18 11.97", "Ti 4.51 11.15 11.98", "N 4.49 9.04 12.01", "N 1.49 9.02 12.02", "Ti 1.50 6.87 12.04", "Ti 4.49 6.93 12.04", "N 1.50 4.78 12.07", "N 4.49 4.78 12.08", "Ti 1.50 2.77 12.18", "Ti 4.49 2.52 12.21", "N 4.49 0.57 12.58", "Ti 3.00 13.52 12.94", "N 2.99 11.26 13.52", "Ti 2.99 9.05 13.52", "Ti 2.99 4.86 13.53", "N 2.99 6.96 13.53", "N 2.99 2.81 13.53", "N 0.00 6.96 13.53", "N 0.00 2.81 13.53", "Ti 0.00 4.86 13.54", "Ti 0.00 9.05 13.55", "N 0.00 11.26 13.55", "Ti 0.01 13.52 14.13", "N 1.50 0.57 14.49", "Ti 1.50 2.52 14.86", "Ti 4.49 2.77 14.89", "N 1.50 4.78 14.99", "N 4.49 4.78 15.00", "Ti 1.50 6.93 15.03", "Ti 4.49 6.87 15.03", "N 4.49 9.02 15.05", "N 1.50 9.04 15.06", "Ti 1.51 11.15 15.09", "Ti 4.48 11.18 15.10", "N 4.49 13.27 15.39", "N 1.49 13.26 15.40", "Ti 0.04 0.38 15.92", "Ti 2.96 0.39 15.93", "N 0.00 2.53 16.28", "N 2.99 2.53 16.28", "Ti 2.98 4.68 16.44", "Ti 0.02 4.67 16.44", "N 2.99 6.78 16.51", "N 0.00 6.78 16.52", "Ti 2.99 8.90 16.57", "Ti 0.00 8.91 16.58", "N 0.00 10.99 16.69", "N 2.99 10.99 16.69", "Ti 2.99 13.08 16.89", "Ti 0.00 13.03 17.05", "N 1.50 0.27 17.36", "N 4.49 0.27 17.36", "Ti 1.50 2.39 17.68", "Ti 4.49 2.38 17.69", "N 4.49 4.51 17.90", "N 1.50 4.51 17.91", "Ti 1.50 6.64 18.00", "Ti 4.49 6.64 18.01", "N 1.50 8.74 18.09", "N 4.49 8.74 18.09", "Ti 4.49 10.83 18.25", "Ti 1.49 10.83 18.25", "N 4.48 12.92 18.48", "N 1.51 12.92 18.48", "Ti 3.00 0.13 18.83", "Ti -0.01 0.14 18.83", "N 3.00 2.24 19.16", "N -0.01 2.25 19.16", "Ti 0.00 4.37 19.37", "Ti 2.99 4.37 19.37", "N 2.99 6.47 19.50", "N 0.00 6.47 19.50", "Ti 2.99 8.58 19.60", "Ti 0.00 8.57 19.61", "N 0.00 10.69 19.74", "N 2.99 10.68 19.74", "Ti 2.99 12.77 19.95", "Ti 0.00 12.78 19.99", "N 4.49 0.00 20.30", "N 1.50 0.00 20.30", "Ti 1.50 2.10 20.61", "Ti 4.49 2.12 20.65", "N 4.49 4.21 20.86", "N 1.50 4.20 20.87", "Ti 1.50 6.31 21.00", "Ti 4.49 6.31 21.01", "N 1.50 8.42 21.10", "N 4.49 8.42 21.10", "Ti 4.49 10.52 21.24", "Ti 1.50 10.52 21.24", "N 1.50 12.64 21.44", "N 4.48 12.64 21.45", "Ti 1.50 14.75 21.77", "Ti 4.48 14.75 21.78", "N -0.01 1.97 22.12", "N 3.00 1.97 22.12", "Ti 0.00 4.05 22.36", "Ti 2.99 4.06 22.36", "N 0.00 6.15 22.51", "N 2.99 6.14 22.51", "Ti 2.99 8.24 22.60", "Ti 0.00 8.24 22.61", "N 0.00 10.38 22.70", "N 2.99 10.38 22.71", "Ti 2.99 12.51 22.92", "Ti 0.00 12.49 22.92", "N 2.99 14.61 23.24", "N 0.00 14.61 23.25", "Ti 1.50 1.86 23.56", "Ti 4.49 1.81 23.71", "N 4.49 3.89 23.91", "N 1.50 3.90 23.91", "Ti 1.50 5.97 24.02", "Ti 4.49 5.99 24.03", "N 1.49 8.11 24.09", "N 4.49 8.11 24.09", "Ti 1.48 10.21 24.16", "Ti 4.51 10.21 24.16", "N 1.50 12.36 24.32", "N 4.49 12.36 24.32", "Ti 4.52 14.50 24.68", "Ti 1.46 14.51 24.68", "N 0.00 1.62 25.21", "N 2.99 1.62 25.21", "Ti 3.00 3.71 25.51", "Ti -0.02 3.73 25.52", "N 0.00 5.85 25.55", "N 2.99 5.87 25.55", "Ti 2.99 8.02 25.57", "Ti 0.00 7.96 25.58", "N 2.99 10.11 25.61", "N 0.00 10.11 25.62", "Ti 2.99 12.12 25.72", "Ti 0.00 12.37 25.75", "N 0.00 14.32 26.12", "Ti 1.49 1.37 26.47", "N 1.50 3.63 27.05", "Ti 1.50 5.83 27.06", "Ti 1.50 10.02 27.07", "N 4.49 12.08 27.07"]}, "notes_on_the_results": {"doubts": ["Few or none of the search's random starts led straight to this form, so a lower one may well exist."]}, "run_times": ["search for the boundary's low forms, on the learned potential NEP89 (in LAMMPS) and the learned potential PET-MAD, 4 runs: 1,182 to 1,615 s each on 16 vCPUs (AMD EPYC, Intel Xeon).", "r²SCAN relaxation of the bulk, in our DFT code (2 atoms): 16 s on 16 vCPUs (AMD EPYC).", "r²SCAN relaxation of one form of the boundary, with single points of it and of the perfect crystal, in our DFT code, 3 runs (224 to 248 atoms): 294 to 641 s each on 32 vCPUs (AMD EPYC, Intel Xeon).", "r²SCAN relaxation of one form of the boundary, with single points of it and of the perfect crystal, in our DFT code, 3 runs (112 to 124 atoms): 284 to 736 s each on 16 vCPUs (AMD EPYC).", "r²SCAN single points of the bicrystal and the perfect crystal, in our DFT code, 3 runs (224 to 248 atoms): 1,283 to 4,795 s each on 32 vCPUs (AMD EPYC, AMD EPYC 9755, Intel Xeon).", "search for the weakest cut, on the learned potential PET-MAD (248 atoms): 145 s on 16 vCPUs (Intel Xeon).", "r²SCAN relaxation and single point of the cleaved cell, in our DFT code (248 atoms): 4,341 s on 32 vCPUs (AMD EPYC).", "PBEsol relaxation of the bulk, in our DFT code (2 atoms): 14 s on 16 vCPUs (AMD EPYC).", "PBEsol single points of the bicrystal and the perfect crystal, in our DFT code (248 atoms): 1,587 s on 32 vCPUs (AMD EPYC 9755).", "PBEsol single point of the cleaved cell, in our DFT code (248 atoms): 3,432 s on 32 vCPUs (AMD EPYC 9755).", "RPBE relaxation of the bulk, in our DFT code (2 atoms): 17 s on 16 vCPUs (AMD EPYC).", "RPBE single points of the bicrystal and the perfect crystal, in our DFT code (248 atoms): 1,447 s on 32 vCPUs (AMD EPYC 9755).", "RPBE single point of the cleaved cell, in our DFT code (248 atoms): 5,244 s on 32 vCPUs (AMD EPYC 9755).", "search for the perfect crystal's weakest flat cut, on the learned potential PET-MAD (66 atoms): 22 s on 8 vCPUs (Intel Xeon).", "r²SCAN relaxation and single point of the cleaved cell, in our DFT code (66 atoms): 2,478 s on 16 vCPUs (AMD EPYC)."]}